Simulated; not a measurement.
{"formula": "AgCoS2", "space_group": "R-3m", "property": "Bader charges", "method": {"name": "r²SCAN, with Bader's analysis of the density", "program": "our DFT code", "known_error": "In our tests on over 100 crystals, our DFT code's and VASP's mean charges of an element differed by 0.01 e in the median, and by about 0.3 e at most, in perchlorates, where our DFT code's match a calculation with all the electrons."}, "notes": ["A Bader charge is not an oxidation state: in a salt it's usually smaller, and in an alloy it also counts how the atoms share the space.", "Our own script averages the atoms' charges, and gives any maximum of the density on a bond between two like atoms of a non-metal or metalloid to those atoms.", "The remaining notes are on the crystal's structure and ground state.", "r²SCAN puts Cu's and Ag's filled d levels too high, so such a compound's gap is typically 0.6 to 1.1 eV too narrow, and can close."], "values": {"mean_charges_e": {"Ag": 0.3, "Co": 0.82, "S": -0.56}, "mean_basin_volumes_Å3": {"Ag": 22.4, "Co": 9.0, "S": 18.6}}, "structure": {"cell": {"a": 3.349, "c": 21.201}, "sites": [["Ag", "3a", 0, 0, 0], ["Co", "3b", 0, 0, 0.5], ["S", "6c", 0, 0, 0.1125]], "relaxed_in": "r²SCAN", "starting_structure": "a guess, made by putting other elements into a known structure and scaling its cell"}, "ground_state": {"method": "r²SCAN", "program": "our DFT code", "energy_above_hull_meV_per_atom": 0, "magnetic_order": "none"}, "notes_on_the_results": {"notes": ["The remaining notes are on the crystal's structure and ground state.", "The crystal's relaxation began in space group P2_1/m with 8 atoms in the primitive cell, and ended within 0.03 Å of the higher symmetry of space group R-3m."]}, "run_times": {"this_property": ["Our DFT code, r²SCAN single point with Bader charges (4 atoms, 722 k-points): 12 s on 4 vCPUs (Intel Xeon)."]}}